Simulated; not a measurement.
{"material": "Cmc2₁ Al₄CO₄(110) on Pmc2₁ AlGaN₂(010) [wurtzite (10-10)]", "family": "junctions of semiconductors and insulators", "design": {"substrate": "AlGaN2", "film": "Al4CO4", "fit": 1}, "method": "One abrupt interface between two stoichiometric slabs in vacuum, at 0 K, with the film strained to the substrate. Indices are on the axes of each space group's standard setting. Each crystal was relaxed beforehand in r²SCAN+rVV10 in VASP. The learned potential PET-MAD ranked its faces and endings, and with D3 chose the arrangement, and but for magnetic metals and some other magnets set the film's thinning and inner displacements and each slab's far face, which DFT holds as they are. r²SCAN+rVV10 in our DFT code (PAW, 480 eV, dipole correction) relaxed up to 6 Å on each side of the interface, and the same atoms of each slab alone, for up to three pairs of endings. The values are those of the pair with the highest work of separation less the cost of its two cuts, which is the potential's less what the bare slabs gain in DFT. Band edges are those of the unstrained bulk crystals in HSE06, plus any spin–orbit shift from r²SCAN in VASP, lined up by the atoms' potentials in each slab's middle, and followed to the interface along any field there.", "check_against_measurements": {"summary": "The valence offsets were compared with published measurements on 103 pairs, whatever face was measured, and the conduction offsets on 40, many of them derived from measured gaps. They were 0.91 and 0.93 eV off (root mean square). Half of the valence offsets were within 0.38 eV, but 19 missed by over 1 eV, and the worst by 3.9 eV. Sorted afterwards, those with a face that is said to be made neutral by a partly filled plane, or with a warning of a field, did no better than predicting no change, and those with a gap of over 6 eV were about 1.2 eV off. The work and the dipole are unchecked. About a fifth of the library was added after this comparison: most of its magnets, ordered alloys and semimetals, every crystal of over 24 atoms, and those with Pr, Nd or a noble gas.", "properties": {"valence offset": {"bar": "missed, with a mean error in a change of 0.92 eV, against a bar of 0.35 and 1.76 for predicting no change", "least_change_taken_as_resolved": "0.95 eV"}, "conduction offset": {"bar": "missed, with a mean error in a change of 0.70 eV, against a bar of 0.35 and 1.42 for predicting no change", "least_change_taken_as_resolved": "0.95 eV"}}}, "warnings": ["Under this face, AlGaN₂'s ordered cell has planes with unlike shares of Ga and Al, where a random alloy's are alike. So its bare levels and the values belong to this ordering and ending, and needn't be the alloy's.", "AlGaN₂ is a small ordered cell, which stands for a crystal whose mixed atoms are usually disordered. Its gap and band edges may differ from a random one's by a few tenths of an eV.", "Nothing tests how far the two crystals would react in time, or whether this interface could be grown. Other faces, endings or oxygen contents can give very different values."], "substrate": {"formula": "AlGaN2", "space_group": "Pmc2_1", "lattice_lengths_A": [3.141, 5.435, 5.088], "face": "(010)", "cells_in_the_ending": 1, "outer_planes_before_relaxing": "GaN, AlN at 0.9 Å, AlN at 2.7 Å", "on_the_relaxed_bare_face": "each element's outermost atom lies at a depth of 0.0 Å for N, 0.2 Å for Ga and 0.8 Å for Al", "hse06_gap_eV": 4.39, "r2scan_rvv10_gap_without_spin_orbit_coupling_eV": 3.55, "spin_orbit_coupling_included": true, "bare_ionisation_energy_eV": 6.84, "bare_electron_affinity_eV": 2.45}, "film": {"formula": "Al4CO4", "space_group": "Cmc2_1", "lattice_lengths_A": [5.732, 8.5, 9.073], "face": "(110)", "cells_in_the_ending": 1, "outer_planes_before_relaxing": "O, Al₂ at 0.7 Å, O at 1.2 Å, CO₂ at 1.8 Å", "on_the_relaxed_bare_face": "each element's outermost atom lies at a depth of 0.0 Å for O, 0.8 Å for Al and 1.8 Å for C", "note": "The lattice lengths are the unstrained crystal's, and the bare levels the strained film's.", "hse06_gap_eV": 5.21, "r2scan_rvv10_gap_without_spin_orbit_coupling_eV": 4.27, "spin_orbit_coupling_included": false, "bare_ionisation_energy_eV": 7.51, "bare_electron_affinity_eV": 2.3}, "fit": "1 cell of Al₄CO₄(110) on 3 of AlGaN₂(010), with [1-10] along [001], in 47.9 Å² and 168 atoms; the film is strained by +3.9% and −0.8% in the plane and −1.2% along its normal", "values": {"valence_offset_eV": 0.56, "conduction_offset_eV": 1.38, "work_of_separation_J_per_m2": 1.25, "shortest_distance_across_A": 1.89, "interface_dipole_eV": 1.23, "alignment": "staggered (type II), with the lower conduction edge in AlGaN₂ and the higher valence edge in Al₄CO₄"}, "standard_errors": {}, "definitions": {"valence_offset_eV": "The film's valence edge less the substrate's.", "conduction_offset_eV": "The film's conduction edge less the substrate's.", "work_of_separation_J_per_m2": "The energy to part the interface into two relaxed slabs, with the film still strained.", "shortest_distance_across_A": "The shortest distance between an atom of the substrate and one of the film.", "interface_dipole_eV": "How far joining raises the film's levels against the substrate's, from where a common vacuum level puts them."}, "search": ["the learned potential PET-MAD, with D3's dispersion, relaxed 32 placings, and has a work of separation of 1.35 J/m² for this one", "AlGaN₂ ends, before relaxing and in one cell of its face, in GaN, AlN at 0.9 Å, AlN at 2.7 Å", "Al₄CO₄ ends, before relaxing and in one cell of its face, in O, Al₂ at 0.7 Å, O at 1.2 Å, CO₂ at 1.8 Å", "AlGaN₂'s indices are on its ordered cell's axes, and its (010) is the (10-10) face of its parent wurtzite"], "other_endings": [], "bonding": "shortest distance across 1.89 Å (O–Ga, the film's atom first); contacts within 1.17 times their covalent radii and 0.7 Å of both atoms' shortest: O–Ga 2.1 per nm² at 1.89 Å, Al–N 4.2 per nm² at 2.06–2.11 Å, Al–Ga 2.1 per nm² at 2.67 Å", "structure": {"cell_A": [[0.0, 5.088, 0.0], [-9.424, 0.0, 0.0], [0.0, 0.0, 53.76]], "symbols": "Ga N Al N N Al N Ga Ga N Al N N Al N Ga Ga N Al N N Al N Ga Ga N Al N N Al N Ga Ga N Al N N Al N Ga Ga N Al N N Al N Ga Ga N Al N N Al N Ga Ga N Al N N Al N Ga Ga N Al N N Al N Ga Ga N Al N N Al N Ga Ga N Al N N Al N Ga Ga N Al N N Al N Ga O Al Al O C O O Al Al Al Al O O C O Al Al O O Al Al O C O O Al Al Al Al O O C O Al Al O O Al Al O C O O Al Al Al Al O O C O Al Al O O Al Al O C O O Al Al Al Al O O C O Al Al O", "substrate_atoms": 96, "positions_from_the_learned_potential_A": [[-6.28, 0.17, 6.92], [-6.28, 1.96, 6.71], [-4.71, 2.53, 7.47], [-4.71, 4.42, 7.58], [-4.71, 1.89, 9.31], [-4.71, 0.01, 9.4], [-6.28, 4.5, 10.22], [-6.28, 2.53, 10.24], [-6.28, 0.0, 12.08], [-6.28, 1.96, 12.11], [-4.71, 2.54, 12.98], [-4.71, 4.43, 13.02], [-4.71, 1.89, 14.74], [-4.71, 0.0, 14.78], [-6.28, 4.51, 15.65], [-6.28, 2.55, 15.68], [-6.28, 0.0, 17.51], [-6.28, 1.96, 17.54], [-4.71, 2.54, 18.42], [-4.71, 4.43, 18.45], [-4.71, 1.89, 20.18], [-4.71, 0.0, 20.22], [-6.28, 4.51, 21.09], [-6.28, 2.55, 21.12], [-6.29, 5.07, 22.98], [-6.26, 1.95, 23.0], [-4.69, 2.57, 23.84], [-4.7, 4.46, 23.94], [-4.65, 1.96, 25.65], [-4.74, 0.06, 25.76], [-6.29, 4.48, 26.55], [-6.24, 2.68, 26.33], [-3.14, 0.17, 6.92], [-3.14, 1.96, 6.71], [-1.57, 2.53, 7.47], [-1.57, 4.42, 7.58], [-1.57, 1.89, 9.31], [-1.57, 0.01, 9.4], [-3.14, 4.5, 10.22], [-3.14, 2.53, 10.24], [-3.14, 0.0, 12.08], [-3.14, 1.96, 12.11], [-1.57, 2.54, 12.98], [-1.57, 4.43, 13.02], [-1.57, 1.89, 14.74], [-1.57, 0.0, 14.78], [-3.14, 4.51, 15.65], [-3.14, 2.55, 15.68], [-3.14, 0.0, 17.51], [-3.14, 1.96, 17.54], [-1.57, 2.54, 18.42], [-1.57, 4.43, 18.45], [-1.57, 1.89, 20.18], [-1.57, 0.0, 20.22], [-3.14, 4.51, 21.09], [-3.14, 2.55, 21.12], [-3.16, 0.0, 22.94], [-3.16, 1.96, 22.95], [-1.58, 2.55, 23.71], [-1.58, 4.43, 23.87], [-1.59, 1.88, 25.42], [-1.59, 0.02, 25.63], [-3.12, 4.72, 26.61], [-3.07, 2.79, 26.44], [-0.0, 0.17, 6.92], [-9.42, 1.96, 6.71], [-7.85, 2.53, 7.47], [-7.85, 4.42, 7.58], [-7.85, 1.89, 9.31], [-7.85, 0.01, 9.4], [-0.0, 4.5, 10.22], [-0.0, 2.53, 10.24], [0.0, 0.0, 12.08], [0.0, 1.96, 12.11], [-7.85, 2.54, 12.98], [-7.85, 4.43, 13.02], [-7.85, 1.89, 14.74], [-7.85, 0.0, 14.78], [0.0, 4.51, 15.65], [0.0, 2.55, 15.68], [0.0, 0.0, 17.51], [0.0, 1.96, 17.54], [-7.85, 2.54, 18.42], [-7.85, 4.43, 18.45], [-7.85, 1.89, 20.18], [-7.85, 0.0, 20.22], [0.0, 4.51, 21.09], [0.0, 2.55, 21.12], [-9.41, 5.07, 22.95], [-9.4, 1.95, 22.96], [-7.83, 2.53, 23.8], [-7.89, 4.42, 23.96], [-7.82, 1.82, 25.64], [-7.88, 5.02, 25.83], [-0.12, 4.36, 26.66], [-0.03, 2.58, 26.11], [-6.59, 0.7, 47.05], [-7.49, 1.91, 46.25], [-5.74, 4.75, 46.03], [-9.1, 1.57, 45.83], [-6.44, 3.17, 45.25], [-3.37, 3.25, 45.19], [-4.45, 0.62, 45.24], [-2.97, 4.83, 44.73], [-4.75, 2.33, 44.68], [-0.12, 1.4, 44.18], [-7.61, 3.8, 43.85], [-9.2, 3.04, 43.48], [-8.12, 0.44, 43.47], [-1.75, 0.48, 43.5], [-4.5, 2.12, 42.9], [-0.85, 4.13, 42.51], [-2.86, 1.57, 42.35], [-6.72, 3.83, 42.29], [-2.02, 3.04, 41.77], [-7.57, 0.22, 41.72], [-5.57, 2.72, 41.56], [-9.2, 4.71, 41.15], [-6.47, 1.3, 40.58], [-3.4, 1.31, 40.59], [-4.49, 3.8, 40.54], [-2.87, 3.04, 40.19], [-4.84, 0.38, 39.98], [-0.12, 4.59, 39.38], [-7.58, 1.94, 39.17], [-9.2, 1.18, 38.82], [-8.1, 3.67, 38.77], [-1.75, 3.68, 38.77], [-4.51, 0.25, 38.22], [-0.87, 2.23, 37.81], [-2.88, 4.74, 37.65], [-6.72, 1.94, 37.59], [-2.03, 1.14, 37.08], [-7.57, 3.41, 37.02], [-5.58, 0.83, 36.86], [-9.2, 2.8, 36.45], [-6.47, 4.48, 35.89], [-3.4, 4.5, 35.9], [-4.49, 1.89, 35.85], [-2.87, 1.13, 35.5], [-4.84, 3.56, 35.28], [-0.12, 2.68, 34.69], [-7.58, 0.03, 34.47], [-9.2, 4.36, 34.13], [-8.1, 1.76, 34.07], [-1.75, 1.77, 34.08], [-4.53, 3.42, 33.54], [-0.87, 0.35, 33.1], [-2.89, 2.82, 32.96], [-6.74, 0.01, 32.89], [-2.04, 4.31, 32.46], [-7.57, 1.49, 32.28], [-5.56, 4.01, 32.14], [-9.25, 1.04, 31.78], [-6.45, 2.57, 31.14], [-3.43, 2.61, 31.23], [-4.48, 0.01, 31.2], [-2.86, 4.32, 30.86], [-4.81, 1.63, 30.46], [-0.07, 0.81, 29.99], [-7.67, 3.35, 29.91], [-9.09, 2.46, 29.26], [-8.07, 4.96, 29.62], [-1.7, 4.96, 29.52], [-4.44, 1.39, 28.79], [-0.89, 3.6, 28.48], [-2.9, 0.72, 28.3], [-2.04, 2.3, 27.94]], "relaxed_positions_A": [[-6.28, 0.17, 6.92], [-6.28, 1.96, 6.71], [-4.71, 2.53, 7.47], [-4.71, 4.42, 7.58], [-4.71, 1.89, 9.31], [-4.71, 0.01, 9.4], [-6.28, 4.5, 10.22], [-6.28, 2.53, 10.24], [-6.28, 0.0, 12.08], [-6.28, 1.96, 12.11], [-4.71, 2.54, 12.98], [-4.71, 4.43, 13.02], [-4.71, 1.89, 14.74], [-4.71, 0.0, 14.78], [-6.28, 4.51, 15.65], [-6.28, 2.55, 15.68], [-6.28, 0.0, 17.51], [-6.28, 1.96, 17.54], [-4.71, 2.54, 18.42], [-4.71, 4.43, 18.45], [-4.71, 1.89, 20.18], [-4.71, 0.0, 20.22], [-6.28, 4.51, 21.09], [-6.28, 2.55, 21.12], [-6.3, 5.07, 23.0], [-6.27, 1.95, 23.0], [-4.7, 2.57, 23.85], [-4.7, 4.46, 23.94], [-4.65, 1.94, 25.66], [-4.74, 0.04, 25.78], [-6.29, 4.45, 26.53], [-6.24, 2.63, 26.4], [-3.14, 0.17, 6.92], [-3.14, 1.96, 6.71], [-1.57, 2.53, 7.47], [-1.57, 4.42, 7.58], [-1.57, 1.89, 9.31], [-1.57, 0.01, 9.4], [-3.14, 4.5, 10.22], [-3.14, 2.53, 10.24], [-3.14, 0.0, 12.08], [-3.14, 1.96, 12.11], [-1.57, 2.54, 12.98], [-1.57, 4.43, 13.02], [-1.57, 1.89, 14.74], [-1.57, 0.0, 14.78], [-3.14, 4.51, 15.65], [-3.14, 2.55, 15.68], [-3.14, 0.0, 17.51], [-3.14, 1.96, 17.54], [-1.57, 2.54, 18.42], [-1.57, 4.43, 18.45], [-1.57, 1.89, 20.18], [-1.57, 0.0, 20.22], [-3.14, 4.51, 21.09], [-3.14, 2.55, 21.12], [-3.16, 0.01, 22.95], [-3.17, 1.96, 22.94], [-1.58, 2.54, 23.71], [-1.58, 4.42, 23.85], [-1.61, 1.85, 25.4], [-1.59, -0.01, 25.63], [-3.13, 4.69, 26.62], [-3.07, 2.76, 26.47], [-0.0, 0.17, 6.92], [-9.42, 1.96, 6.71], [-7.85, 2.53, 7.47], [-7.85, 4.42, 7.58], [-7.85, 1.89, 9.31], [-7.85, 0.01, 9.4], [-0.0, 4.5, 10.22], [-0.0, 2.53, 10.24], [0.0, 0.0, 12.08], [0.0, 1.96, 12.11], [-7.85, 2.54, 12.98], [-7.85, 4.43, 13.02], [-7.85, 1.89, 14.74], [-7.85, 0.0, 14.78], [0.0, 4.51, 15.65], [0.0, 2.55, 15.68], [0.0, 0.0, 17.51], [0.0, 1.96, 17.54], [-7.85, 2.54, 18.42], [-7.85, 4.43, 18.45], [-7.85, 1.89, 20.18], [-7.85, 0.0, 20.22], [0.0, 4.51, 21.09], [0.0, 2.55, 21.12], [-9.42, 5.07, 22.96], [-9.4, 1.94, 22.95], [-7.84, 2.52, 23.84], [-7.89, 4.41, 23.96], [-7.84, 1.8, 25.67], [-7.89, 4.98, 25.85], [-0.12, 4.33, 26.65], [-0.07, 2.51, 26.2], [-6.54, 0.72, 47.05], [-7.44, 1.93, 46.24], [-5.69, 4.77, 46.02], [-9.05, 1.59, 45.83], [-6.39, 3.19, 45.25], [-3.32, 3.27, 45.18], [-4.4, 0.64, 45.23], [-2.92, 4.85, 44.72], [-4.7, 2.35, 44.68], [-0.07, 1.42, 44.17], [-7.56, 3.82, 43.84], [-9.15, 3.06, 43.47], [-8.07, 0.46, 43.46], [-1.7, 0.5, 43.5], [-4.45, 2.14, 42.9], [-0.8, 4.15, 42.51], [-2.81, 1.59, 42.35], [-6.67, 3.85, 42.28], [-1.97, 3.06, 41.76], [-7.53, 0.25, 41.72], [-5.52, 2.75, 41.55], [-9.15, 4.73, 41.14], [-6.42, 1.32, 40.58], [-3.35, 1.34, 40.59], [-4.44, 3.82, 40.54], [-2.82, 3.06, 40.19], [-4.79, 0.4, 39.97], [-0.07, 4.61, 39.38], [-7.53, 1.96, 39.16], [-9.16, 1.2, 38.82], [-8.05, 3.69, 38.76], [-1.7, 3.7, 38.77], [-4.46, 0.27, 38.21], [-0.82, 2.26, 37.8], [-2.83, 4.76, 37.65], [-6.67, 1.96, 37.59], [-1.98, 1.16, 37.08], [-7.52, 3.43, 37.01], [-5.53, 0.85, 36.85], [-9.15, 2.82, 36.45], [-6.42, 4.5, 35.89], [-3.35, 4.52, 35.89], [-4.44, 1.91, 35.84], [-2.82, 1.15, 35.49], [-4.79, 3.58, 35.28], [-0.07, 2.71, 34.68], [-7.53, 0.05, 34.47], [-9.16, 4.38, 34.12], [-8.05, 1.78, 34.07], [-1.7, 1.79, 34.08], [-4.48, 3.45, 33.52], [-0.82, 0.37, 33.12], [-2.84, 2.85, 32.97], [-6.7, 0.03, 32.87], [-2.0, 4.34, 32.44], [-7.52, 1.52, 32.29], [-5.52, 4.03, 32.13], [-9.19, 1.03, 31.77], [-6.41, 2.59, 31.12], [-3.39, 2.62, 31.22], [-4.45, 0.02, 31.15], [-2.83, 4.34, 30.87], [-4.77, 1.67, 30.45], [-0.03, 0.81, 29.99], [-7.64, 3.35, 29.91], [-9.05, 2.45, 29.23], [-8.09, 4.93, 29.5], [-1.67, 4.96, 29.53], [-4.38, 1.48, 28.74], [-0.83, 3.63, 28.51], [-2.86, 0.73, 28.32], [-1.93, 2.29, 27.9]], "largest_force_eV_per_A": 0.064}, "run_times": ["structure search with the learned potential PET-MAD and D3 (168 atoms): 340 s on 16 vCPUs (Intel Xeon).", "r²SCAN+rVV10 potentials and edges of a bulk crystal in our DFT code, 2 runs (8 to 18 atoms): 5 to 7 s each on 16 vCPUs (AMD EPYC).", "HSE06 band edges of a bulk crystal in our DFT code, 2 runs (8 to 18 atoms): 7 to 10 s each on 16 vCPUs (AMD EPYC).", "r²SCAN+rVV10 relaxation of a slab in our DFT code, 3 runs (72 to 168 atoms): 42 to 291 s each on 16 vCPUs (AMD EPYC).", "r²SCAN+rVV10 single point of a slab in our DFT code, 3 runs (72 to 168 atoms): 19 to 56 s each on 16 vCPUs (AMD EPYC)."]}